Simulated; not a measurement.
{"property": "cleavage with guests", "host": "C", "host_structure": "diamond-cubic", "plane": "(1 1 1)", "guest": "H between sites", "coverage": "36.48 per nm², which is 2 in 1 of the plane's own cells", "series": ["The cleavage of diamond-cubic C on (1 1 1), with guests between sites, 2 in 1 cell", "The cleavage of diamond-cubic C on (1 1 1), with H between sites"], "definition": "The guests lie in an ordered sheet at the cut. The work of separation is the energy to part the crystal at a cut, per unit area, and so is the sum of the two new faces' energies. The rigid one moves the two sides apart with no atom relaxed, and the traction is its slope with the opening. The relaxed work's change for each guest is the guest's energy on the new face less that in the crystal, which is the segregation energy in Rice and Wang's theory of embrittlement. A negative one weakens the crystal. The number of guests is fixed, as in a fast fracture, and every cell is neutral. The relaxed work takes them from their lowest form in the crystal to their lowest on a face, and the rigid one parts the crystal as it has relaxed around them. The rigid values are those of one cut. The cut one layer further along, or one that leaves the guests on the other half, can be weaker. Other defects of the same atoms in the crystal, such as a guest on a host atom's site, with that atom pushed out, weren't searched, and may be lower. The z axis is the plane's normal, so a slab's upper face is (1 1 1).", "method": "r²SCAN in VASP 6.6.1 (a patched build), on 10 sites that are 10.3 Å thick, in a cell of 2.52 × 2.52 Å at 60°, with about 12.5 Å of vacuum once they're apart. The learned potential PET-MAD ranked the plane's cuts, of which r²SCAN's lowest was taken, and searched the clean faces for a reconstruction in this cell. It then relaxed the guest from a grid over the faces and from just under them, with the second on either face or in a molecule, and from the crystal's empty spheres and bonds near the cut, in 283 relaxations. r²SCAN relaxed the lowest forms, and every value and structure here is DFT's. In the crystal the plane's lattice and the cell's lean were held, and its height relaxed on the coarser mesh, so the traction at no opening isn't quite zero. The guest was given no moment of its own in its relaxations. Proposed forms in which a layer peels off, or a whole dense plane of a clean face slides onto other sites, were left out, since in a metastable crystal they begin another phase. The slab's middle, with 2 of its atoms, was held as in the crystal. The rest was relaxed on 64 k-points, and the energy is on 169 k-points, with Gaussian smearing of 0.1 eV and, where its faces differ, a dipole correction. A relaxation had that only if the slab has a gap and its two vacuum levels differ by over 1 eV. The closed cell has the same points in the plane, and its cut was opened by lengthening its third vector, with fewer points along that as it opens. All values are from plane waves to 600 eV and the PAW datasets C_GW_new and H_GW. Stresses were corrected for the basis's Pulay stress. Moments, parallel on each face, were tried on the atoms that lose bonds, in the rigid cut and in any low slab with a gap under 0.6 eV. A magnetic state is given if it's over 4 meV lower, so where moments are just setting in, a traction can be too high by a few per cent of the peak. PBEsol and r²SCAN+rVV10 repeated the key energies, and the traction at r²SCAN's peak, as single points on its structures, strained to their own lattices, but for r²SCAN+rVV10, which is on r²SCAN's. HSE06 repeated the relaxed work on the unstrained structures and 36 k-points, with r²SCAN's change to the finer mesh added. The other functionals had the starting moments of r²SCAN's magnetic states, and tried no others. Bader's charges are from critic2. Neighbours are listed out to 1.88 Å, or to 1.22 times the nearest one's distance if that is more, and gaps are those on the k-mesh. There is no spin–orbit coupling, zero-point motion or temperature.", "known_errors": "Values of this sort haven't been checked against measurements. In a few tests, a finer k-mesh, a thicker slab or single points in a second code, our DFT code, moved a guest's change in the relaxed work by about 0.01 eV, or under 1% of its cell's work. A harder search of 9 random cases moved none by over 0.01 eV. Those forms are included, but a face, or a guest on a site, may have a lower one too. The changes in the rigid work and the traction depend far more on the guest's form, and on how it lies to the cut: with N in AlN, two equally low forms give the first as 0.0 and −1.0 eV. ", "doubts": ["Some of these results are doubtful; see the notes after them."], "change_in_the_relaxed_work_eV_per_guest": {"r2SCAN": -1.69, "PBEsol": -1.92, "r2SCAN+rVV10": -1.77, "HSE06": -1.82}, "agreement_on_that_change": "The methods agree on the sign. They span 0.23 eV, or 13% of their mean size.", "change_in_the_relaxed_work_percent": {"r2SCAN": -99.7, "PBEsol": -99.9, "r2SCAN+rVV10": -97.4, "HSE06": -100.2}, "change_in_the_rigid_work_eV_per_guest": {"r2SCAN": -1.95, "PBEsol": -2.18, "r2SCAN+rVV10": -2.03}, "change_in_the_peak_traction_percent": {"r2SCAN": -99.5, "PBEsol": -99.7, "r2SCAN+rVV10": -98.8}, "agreement_on_the_traction's_change": "The methods agree on the sign. They span 0.9 percentage points, or 1% of their mean size.", "relaxed_work_of_separation_J_per_m2": {"with_guests": {"r2SCAN": 0.031, "PBEsol": 0.01, "r2SCAN+rVV10": 0.275, "HSE06": -0.016}, "clean": {"r2SCAN": 9.89, "PBEsol": 11.25, "r2SCAN+rVV10": 10.61, "HSE06": 10.65}}, "peak_traction_GPa": {"with_guests": {"r2SCAN": 0.5, "PBEsol": 0.28, "r2SCAN+rVV10": 1.32}, "clean": {"r2SCAN": 106.9, "PBEsol": 106.2, "r2SCAN+rVV10": 108.1}}, "cut": {"bonds_broken_in_the_cell": "1 C–C of 1.54 Å", "outermost_atoms": "1 C on both faces", "gap_between_its_atomic_planes_ang": 1.54}, "perfect_crystal_r2SCAN": {"space_group": "Fd-3m (227)", "conventional_cell_to_which_the_indices_refer": {"a_ang": 3.558}, "gap_eV": 4.36, "atoms": [{"element": "C", "neighbours_ang": "4 C at 1.541", "bader_charge_e": 0.0}]}, "guest_in_the_crystal_r2SCAN": {"guests": [{"distance_from_the_cut's_middle_ang": 1.25, "neighbours_ang": "1 C at 1.104", "bader_charge_e": -0.02}, {"distance_from_the_cut's_middle_ang": 1.25, "neighbours_ang": "1 C at 1.104", "bader_charge_e": -0.03}], "expansion_along_the_normal_on_the_coarser_mesh_ang": 3.12, "gap_eV": 3.49, "starts_on_the_coarser_mesh": [{"start": "one of the search's", "ended": "as the one given"}, {"start": "one of the search's", "energy_eV": 0.0}, {"start": "a shake of the best", "energy_eV": 0.0}], "structure": {"cell_ang": [[2.516, 0.0, 0.0], [1.258, 2.179, 0.0], [-1.258, -0.726, 13.389]], "atoms_ang": ["C -0.071 0.034 2.418", "C 1.187 0.761 2.905", "C 1.187 0.761 4.452", "C 2.445 1.487 4.965", "C 2.445 1.487 6.506", "C 3.703 2.213 7.020", "C 3.703 2.213 8.561", "C 4.962 2.940 9.074", "C 4.962 2.940 10.621", "C 6.220 3.666 11.108", "H -1.329 -0.692 12.212", "H -0.071 0.034 1.314"]}}, "guest_on_a_face_r2SCAN": {"guests": [{"face": "upper", "height_over_the_host's_outermost_atom_ang": 1.1, "neighbours_ang": "1 C at 1.104", "bader_charge_e": -0.04}, {"face": "lower", "height_over_the_host's_outermost_atom_ang": 1.1, "neighbours_ang": "1 C at 1.104", "bader_charge_e": -0.03}], "slab_gap_eV": 3.16, "ionisation_energy_of_the_highest_filled_level_which_may_be_a_surface_state_eV": 3.61, "starts_on_the_coarser_mesh": [{"start": "one of the search's", "ended": "as the one given"}, {"start": "one of the search's", "energy_eV": 0.0}, {"start": "one of the search's", "energy_eV": 0.0}, {"start": "a shake of the best", "energy_eV": 0.0}, {"start": "the parted crystal", "energy_eV": 0.0}], "structure": {"cell_ang": [[2.516, 0.0, 0.0], [1.258, 2.179, 0.0], [0.0, 0.0, 21.2]], "atoms_ang": ["C 0.000 0.001 6.270", "C 1.258 0.727 6.757", "C 1.258 0.727 8.305", "C 2.516 1.453 8.817", "C 2.516 1.453 10.359", "C 3.774 2.180 10.872", "C 3.774 2.180 12.414", "C 5.032 2.906 12.927", "C 5.032 2.906 14.474", "C 6.290 3.632 14.961", "H 2.516 1.453 16.065", "H 2.516 0.001 5.167"]}}, "clean_slab_r2SCAN": {"ionisation_energy_of_the_highest_filled_level_which_may_be_a_surface_state_eV": 4.29, "moment_muB_per_cell": 2.0, "largest_move_from_the_crystal's_sites_ang": 0.09}, "rigid_opening_with_guests_r2SCAN": {"columns": ["opening_ang", "energy_J_per_m2", "traction_GPa", "gap_eV"], "rows": ["0 | 0.0 | -0.02 | 3.49", "0.25 | 0.001 | 0.44 | 3.28", "0.45 | 0.005 | 0.46 | 3.15", "0.65 | 0.011 | 0.46 | 3.04", "0.9 | 0.017 | 0.5 | 2.94", "1.4 | 0.027 | 0.33 | 2.77", "2.2 | 0.033 | 0.15 | 2.74", "apart | 0.03 | – | 3.2"]}, "rigid_opening_clean_r2SCAN": {"columns": ["opening_ang", "energy_J_per_m2", "traction_GPa", "gap_eV", "largest_moment_muB"], "rows": ["0 | 0.0 | -0.05 | 4.39 | –", "0.25 | 1.453 | 93.6 | 4.01 | –", "0.45 | 3.501 | 106.9 | 3.35 | –", "0.65 | 5.602 | 101.8 | 2.49 | –", "0.9 | 7.968 | 87.2 | 1.61 | –", "1.4 | 10.403 | 22.7 | 1.99 | 0.47", "2.2 | 11.223 | 4.07 | 1.82 | 0.53", "apart | 11.421 | – | 1.89 | 0.54"]}, "notes_on_the_results": {"doubts": ["The guests by themselves part the crystal by 3.1 Å, so the work is only what is left of it. A work under about 0.02 J/m², or a traction under about 0.5 GPa, is within its error of zero."]}, "run_times": ["r²SCAN relaxation of the crystal, in VASP (2 atoms): 60 s on 16 vCPUs (AMD EPYC).", "a search of cuts and their faces on the learned potential PET-MAD (10 atoms): 128 s on 16 vCPUs (AMD EPYC).", "r²SCAN relaxation of a slab, in VASP, 7 runs (10 to 12 atoms): 44 to 146 s each on 16 vCPUs (AMD EPYC).", "r²SCAN relaxation of a slab, from a shake, in VASP, 2 runs (10 to 12 atoms): 262 to 486 s each on 16 vCPUs (AMD EPYC).", "a search of faces in a wider cell on the learned potential PET-MAD (10 atoms): 139 s on 16 vCPUs (Intel Xeon).", "a search of a guest's sites on the learned potential PET-MAD, 2 runs (10 atoms): 117 to 191 s each on 16 vCPUs (AMD EPYC, Intel Xeon).", "r²SCAN single point of the closed cell, in VASP, 5 runs (10 to 12 atoms): 16 to 36 s each on 16 vCPUs (AMD EPYC).", "r²SCAN single point of a slab, in VASP, 6 runs (10 to 12 atoms): 35 to 136 s each on 16 vCPUs (AMD EPYC).", "r²SCAN single point of a partly opened cut, in VASP, 12 runs (10 to 12 atoms): 24 to 95 s each on 16 vCPUs (AMD EPYC, Intel Xeon).", "PBEsol relaxation of the crystal, in VASP (2 atoms): 18 s on 16 vCPUs (AMD EPYC).", "PBEsol single point of the closed cell, in VASP, 2 runs (10 to 12 atoms): 10 to 17 s each on 16 vCPUs (AMD EPYC, Intel Xeon).", "PBEsol single point of a slab, in VASP, 4 runs (10 to 12 atoms): 16 to 32 s each on 16 vCPUs (AMD EPYC).", "PBEsol single point of a partly opened cut, in VASP, 2 runs (10 to 12 atoms): 11 to 32 s each on 16 vCPUs (AMD EPYC, Intel Xeon).", "r²SCAN+rVV10 single point of the closed cell, in VASP, 2 runs (10 to 12 atoms): 29 to 36 s each on 16 vCPUs (AMD EPYC).", "r²SCAN+rVV10 single point of a slab, in VASP, 4 runs (10 to 12 atoms): 39 to 125 s each on 16 vCPUs (AMD EPYC, Intel Xeon).", "r²SCAN+rVV10 single point of a partly opened cut, in VASP, 2 runs (10 to 12 atoms): 35 to 72 s each on 16 vCPUs (AMD EPYC).", "HSE06 single point of the closed cell, in VASP, 2 runs (10 to 12 atoms): 137 to 196 s each on 32 vCPUs (AMD EPYC, Intel Xeon).", "HSE06 single point of a slab, in VASP, 2 runs (10 to 12 atoms): 145 to 407 s each on 32 vCPUs (AMD EPYC).", "r²SCAN trial of moments, in VASP, 3 runs (12 atoms): 52 to 64 s each on 16 vCPUs (AMD EPYC, Intel Xeon).", "a search of a guest's sites in the crystal on the learned potential PET-MAD (10 atoms): 97 s on 16 vCPUs (AMD EPYC).", "r²SCAN relaxation of the crystal with its guest, in VASP, 2 runs (12 atoms): 104 to 123 s each on 16 vCPUs (AMD EPYC).", "r²SCAN relaxation of the crystal with its guest, from a shake, in VASP (12 atoms): 361 s on 16 vCPUs (AMD EPYC)."]}